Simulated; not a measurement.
{"property": "local vibrational modes of a defect", "host": "cubic BN", "formula": "BN", "defect": "C on a site of B paired with an interstitial H", "symbol": "C_B–H_i", "charge": "-2", "space_group_of_the_host": "F-43m", "series": ["Local modes of an interstitial H paired with another defect, in cubic BN", "Local modes of C_B–H_i in cubic BN, by charge", "Local modes of C_B–H_i(-2) across hosts"], "method": "Every value is calculated by DFT, and not measured, in the plane-wave PAW program VASP 6.6.1, and is in the meta-GGA r²SCAN unless it's under another method's name. The cell has 96 sites, on the lattice of r²SCAN in our DFT code, with one mean-value k-point, a cutoff of 500 eV and the PAW files B_GW, C_GW_new, H_GW and N_GW_new. Its charge has a uniform background, and its forces no correction for that. Each run began with a rough one in PBEsol, from neutral atoms, whose mismatch in charge can set off a BRMIX warning there. The form and spin that it starts from were the lowest at this charge in HSE06, in a search of many sites, shapes and spins in our DFT code, on an earlier build, in which this charge is stable for some Fermi levels. That leaves out states whose carrier spreads into the host's bands. Such a search misses a lower form in about 4% of cases. r²SCAN relaxed that start, and moved each light atom (H#1 and C#2) by ±0.02 Å along three axes. The other force constants began as the perfect supercell's in r²SCAN, with guessed springs for new bonds. Those that a local mode needs were then calculated, by further moves along it, until at least 95% of it lay along calculated moves. That analysis is by our own code. To compare methods, the screened hybrid HSE06 and the GGAs PBEsol and RPBE were each set to relax the defect in that cell, and to move it there along the highest of those modes, up to three (only the highest of a degenerate set), allowing for a small change in their shape. All keep that one lattice. Each method's own would change its values. A stretch's anharmonic levels solve Schrödinger's equation on r²SCAN's curve along that mode alone. That leaves out its coupling to bends, rotation and the neighbours' own motion, which matters most for H between two atoms or in a strong hydrogen bond. There is no dispersion term, spin–orbit coupling, temperature or zero-point expansion of the lattice.", "lab_check": "For modes of H, r²SCAN passed a check against 43 measured lines, mostly stretches, in Si, Ge, III–V and II–VI compounds and oxides. Taking the anharmonic fundamental where one is given, it was 3.3% off on average and 12% at worst, and its changes between defects in one host were 15% off, with the right sign in all 61 that were over 3%. Ten of those stretches have only a harmonic value, which was 5% too high on average. With the same anharmonic shifts, HSE06 was about 4% off (mostly too high), PBEsol 6% (mostly too low) and RPBE 3%. For modes of heavier atoms, r²SCAN passed a check against 45 measured lines in semiconductors, with none in an oxide. It found no mode for one. Its harmonic values of the rest were 2.0% off on average and 9% at worst, and its changes between defects in one host were 8% off, with the right sign in 269 of the 270 that were over 3%. HSE06 was about 2% off, and PBEsol and RPBE 3 to 4% too low. Over both H and heavier atoms, 45 isotope shifts were 4.6% off. Most of the measured lines were read in abstracts, reviews and tables, and no mode in a gap of the host's bands was among them.", "known_error": "In 95 defects in oxides, nitrides and other crystals with wide gaps, a cell of about twice this size changed local modes by 0.5% on average and 2.6% at most, but for one that relaxed otherwise. A 2×2×2 k-mesh changed those of about 120 defects by 0.2% on average and 3% at most. Harder PAW files at 950 eV changed 115 defects' modes by 0.5% on average and 7% at most. Moving every atom changed three defects' by at most 0.2%. A mode near a band's edge can count as local in one cell and not in another, and one can be missed if it's weakly localised, above all in a gap, or if it lies mostly on a displaced neighbour. Under 1,000 cm⁻¹ HSE06's values, which come from its forces, are now and then rough. ", "definitions": "A local mode here lies outside the perfect crystal's phonon bands (over 1% above their top, or in a gap and 2.5% clear of them), and has at least 30% of its kinetic energy on the light atoms and their neighbours. The defect's other atoms may have modes of their own, which are given apart, and only where they were calculated and lie over 2% above the bands. The point group is that of the atoms within about 3 Å of the defect, to 0.05 Å. Modes that it makes degenerate are given as one, at their mean, since the cell's shape and its k-points can split them, and can lower the point group too. Wavenumbers are harmonic unless they're called anharmonic, and are for each element's commonest isotope. Whether a mode shows in infrared absorption or Raman scattering isn't calculated. A light atom's force constants and own wavenumbers are with every other atom held, along its three principal axes, and aren't lines of a spectrum. Its quartiles are those of the wavenumbers among which its kinetic energy along that axis is shared once all atoms move. Inside the host's bands these are rough, since they rest mostly on the perfect crystal's force constants, and are no sharp lines. A small v is a vacancy.", "structure_in_r²SCAN": {"shape": "One H lies between the sites, with 1 C at 1.03 Å and 1 N at 1.52 Å. One C lies 0.65 Å from a 4-fold site of B, with 1 H at 1.03 Å, 2 N at 1.47 Å and 1 B at 1.58 Å. Those two atoms are 1.03 Å apart. Of the host's other atoms, these have drawn apart: N–B from 1.56 to 2.39 Å.", "point_group": "C1, but within 0.15 Å of Cs", "atoms_Å": {"H#1": "0.000 0.000 0.000", "C#2": "-0.346 0.358 0.903", "N#3": "0.838 1.030 1.448", "N#4": "-1.004 -0.828 1.462", "B#5": "-1.437 1.452 0.575"}, "largest_force_left_eV/Å": 0.01}, "electrons_in_r²SCAN": {"net_spin_μB": 0, "least_gap_within_one_spin_at_the_k_point_eV": 2.71, "energies_of_other_net_spins_above_it_unrelaxed_eV": {"2 μB": 3.0}}, "top_of_the_host's_phonon_bands_in_r²SCAN": "1312 cm⁻¹, from the force constants of a perfect cell of 216 sites. Those lack the long-range field of the longest longitudinal optical waves, which may lie higher, or in a gap. Without that field a gap among the optical bands can also close, and a mode in it then isn't listed.", "local_modes": [{"r²SCAN_wavenumber_cm⁻¹": 3518, "degeneracy": 1, "lies": "168% above the host's phonon bands", "motion": "It mainly stretches C#2–H#1.", "shares_of_its_kinetic_energy": {"H#1": 0.93, "C#2": 0.07}, "moves_for_a_longest_of_1": {"H#1": "0.30 -0.31 -0.90", "C#2": "-0.02 0.03 0.07"}, "changes_of_bonds_with_those_moves": {"H#1–C#2": 1.08}, "direction_of_H#1's_move": "25° from a ⟨100⟩ direction", "isotopes_in_r²SCAN": [{"change": "D in place of H at H#1", "wavenumber_cm⁻¹": 2577, "shift_cm⁻¹": -941.2, "ratio_of_H's_to_D's": 1.365}, {"change": "¹³C in place of ¹²C at C#2", "wavenumber_cm⁻¹": 3509, "shift_cm⁻¹": -9.0}], "anharmonic_in_r²SCAN": {"fundamental_cm⁻¹": 3362, "change_from_the_harmonic_%": -4.4, "first_overtone_cm⁻¹": 6561, "fundamental_with_D_cm⁻¹": 2494, "ratio_of_H's_to_D's": 1.348, "change_in_C#2–H#1_in_Å_and_energy_in_eV": ["-0.258 2.534", "-0.129 0.466", "0.000 0.000", "0.129 0.272", "0.258 0.843", "0.387 1.484"], "notes": ["Of the terms that are left out, the neighbours' giving way to its mean pull would by itself lower it by roughly 1%."]}, "by_method_cm⁻¹": {"r²SCAN": 3518, "HSE06": 3541, "PBEsol": 3332, "RPBE": 3438}, "methods'_range_as_%_of_their_mean": 6.0}, {"r²SCAN_wavenumber_cm⁻¹": 1637, "degeneracy": 1, "lies": "25% above the host's phonon bands", "motion": "H#1 moves across its bond to C#2: a bend, or wag.", "shares_of_its_kinetic_energy": {"H#1": 0.9, "N#4": 0.04, "N#3": 0.03}, "moves_for_a_longest_of_1": {"H#1": "0.68 0.73 -0.03", "N#3": "-0.01 -0.02 -0.05", "N#4": "-0.02 -0.01 0.05"}, "direction_of_H#1's_move": "3° from a ⟨110⟩ direction", "isotopes_in_r²SCAN": [{"change": "D in place of H at H#1", "no_value": "It then mixes with other modes, or no longer counts as local."}], "by_method_cm⁻¹": {"r²SCAN": 1637, "HSE06": 1634, "PBEsol": 1565, "RPBE": 1589}, "methods'_range_as_%_of_their_mean": 4.5}, {"r²SCAN_wavenumber_cm⁻¹": 1443, "degeneracy": 1, "lies": "10% above the host's phonon bands", "motion": "H#1 moves across its bond to C#2: a bend, or wag.", "shares_of_its_kinetic_energy": {"H#1": 0.8, "B#5": 0.04, "N#3": 0.03, "N#4": 0.03}, "moves_for_a_longest_of_1": {"H#1": "0.66 -0.60 0.46", "N#3": "-0.01 -0.02 -0.05", "B#5": "-0.03 0.03 0.05"}, "direction_of_H#1's_move": "8° from a ⟨111⟩ direction", "isotopes_in_r²SCAN": [{"change": "D in place of H at H#1", "no_value": "It then mixes with other modes, or no longer counts as local."}], "by_method_cm⁻¹": {"r²SCAN": 1443, "HSE06": 1439, "PBEsol": 1382, "RPBE": 1403}, "methods'_range_as_%_of_their_mean": 4.3}], "light_atoms_in_r²SCAN": [{"atom": "H#1", "neighbours_Å": {"C#2": 1.031}, "principal_axes": [{"axis": "-0.30 0.31 0.90", "force_constant_eV/Å²": 43.0, "own_wavenumber_cm⁻¹": 3405, "quartiles_cm⁻¹": [3520, 3520, 3520]}, {"axis": "-0.68 -0.73 0.03", "force_constant_eV/Å²": 9.18, "own_wavenumber_cm⁻¹": 1574, "quartiles_cm⁻¹": [1640, 1640, 1640]}, {"axis": "-0.67 0.61 -0.42", "force_constant_eV/Å²": 6.96, "own_wavenumber_cm⁻¹": 1370, "quartiles_cm⁻¹": [1440, 1440, 1440]}], "harmonic_zero_point_energy_saved_by_D_meV": 113}, {"atom": "C#2", "neighbours_Å": {"H#1": 1.031, "N#3": 1.466, "N#4": 1.468, "B#5": 1.58}, "principal_axes": [{"axis": "-0.37 0.38 0.84", "force_constant_eV/Å²": 71.3, "own_wavenumber_cm⁻¹": 1271, "quartiles_cm⁻¹": [710, 990, 1100]}, {"axis": "-0.62 0.57 -0.53", "force_constant_eV/Å²": 47.3, "own_wavenumber_cm⁻¹": 1035, "quartiles_cm⁻¹": [700, 1140, 1220]}, {"axis": "0.69 0.73 -0.03", "force_constant_eV/Å²": 39.8, "own_wavenumber_cm⁻¹": 949, "quartiles_cm⁻¹": [560, 1050, 1160]}]}], "bonds_by_method_Å": {"H#1–C#2": {"r²SCAN": 1.031, "HSE06": 1.032, "PBEsol": 1.05, "RPBE": 1.039}}, "host_crystal": {"primitive_cell_Å": ["1.8049 -1.8049 0.0000", "-1.8049 0.0000 -1.8049", "1.8049 1.8049 0.0000"], "supercell_matrices": {"96 sites": [[2, -2, 0], [4, 3, 3], [-2, 1, 3]]}}, "run_times": ["r²SCAN relaxation, force constants and local modes, in VASP, in the small cell (97 atoms): 1,206 s on 16 vCPUs (Intel Xeon).", "HSE06 relaxation and displacements, in VASP, in the small cell (97 atoms): 1,837 s on 16 vCPUs (Intel Xeon).", "PBEsol relaxation and displacements, in VASP, in the small cell (97 atoms): 185 s on 16 vCPUs (Intel Xeon).", "RPBE relaxation and displacements, in VASP, in the small cell (97 atoms): 259 s on 16 vCPUs (Intel Xeon).", "r²SCAN single point at another spin, in VASP, in the small cell (97 atoms): 116 s on 16 vCPUs (Intel Xeon)."]}